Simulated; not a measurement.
{"title": "Diffusion of Ga through NbSi₂, as an interstitial", "series": ["Ga in silicides, between the sites", "Guests in NbSi₂, between the sites"], "method": "Plane-wave PAW DFT in our DFT code, in a neutral periodic cell of the ideal crystal, of fixed size, at 0 K, with no zero-point energy or spin–orbit coupling. The learned potential PET-OMat-S 1.0 proposed starting structures, and gives none of the values. r²SCAN relaxed them with quicker settings: a 2×2×2 k-mesh, a smearing of 0.2 eV, coarser grids, larger cores for a host's late metals, and plane waves that fade out around 390 eV. r²SCAN's energies are single points at those structures, on a 5×5×5 mesh (interpolated from a coarser one) with that cutoff at 390 eV and a search for lower electronic and magnetic states, and are extrapolated from a smearing of 0.1 eV to none. PBEsol, RPBE and optB86b-vdW gave single points on the coarse mesh, with spin only where r²SCAN has moments and with those structures stretched to each one's own lattice, and take r²SCAN's correction for the mesh.", "search": "The potential found 12 forms and tried 69 paths between them. r²SCAN then made 13 relaxations, screened the saddles that could matter by single points, and made 10 climbing-image elastic bands, from bent starts. No saddle's vibrations were calculated. The search lets the guest push out a host atom that stays near, but adds no other defect to the ideal crystal. This is diffusion through the perfect lattice, while in a real film grain boundaries are often much faster.", "definitions": "The migration barrier is the highest saddle of the lowest path found on which the guest can travel without end, over the defect's lowest form. The highest saddle over the guest's own element is the solution energy plus the barrier. The guest comes from orthorhombic (α) Ga. A relaxation volume is by how much the defect would swell the crystal at a fixed shape (which the bulk modulus also assumes), and directions are on the conventional cell's three axes.", "known_errors": "Interstitials' barriers in compounds haven't been checked against measurements. In tests, a final mesh 1.6 times as dense moved 9 barriers by 0.01 eV on average (0.4% of their size, and 0.03 eV at most), and 21 vacancies' formation energies by 0.03 eV on average (1.4% of their size, and 0.13 eV at most). Cells of twice the size moved 14 barriers by 0.09 eV on average (3.0% of their size, and 0.39 eV at most), and 12 vacancies' formation energies by 0.07 eV on average (2.3% of their size, and 0.29 eV at most). VASP in our DFT code's place moved 7 barriers by 0.01 eV on average (0.3% of their size, and 0.02 eV at most), and 4 vacancies' formation energies by 0.01 eV on average (0.3% of their size, and 0.02 eV at most). The search can miss a lower path or form. Of 53 routes that a test searched again, twice as hard and with other potentials, 4 ended with a saddle or a resting form over 0.1 eV lower, and 2 with one that much higher, by up to 23% of the barrier. ", "host": {"name": "NbSi₂", "structure": "CrSi₂ type", "space_group": "P6_222 (180)", "r²SCAN lattice constants, Å": [4.795, 4.795, 6.582], "r²SCAN bulk modulus, GPa": 185, "supercell": "162 sites, at least 13.16 Å from their images", "formation energy, eV per atom": {"r²SCAN": -0.54, "PBEsol": -0.66, "RPBE": -0.53, "optB86b-vdW": -0.53}, "r²SCAN mean Bader charges, e": {"Nb": 0.9, "Si": -0.45}, "r²SCAN chemical potentials, in eV from the pure elements'": {"Nb-rich": {"Nb": 0.0, "Si": -0.8}, "Si-rich": {"Nb": -1.61, "Si": 0.0}}}, "values": {"migration barrier, eV": {"r²SCAN": 0.67, "PBEsol": 0.56, "RPBE": 0.6, "optB86b-vdW": 0.61}, "solution energy, eV": {"r²SCAN": 3.45, "PBEsol": 3.58, "RPBE": 3.55, "optB86b-vdW": 3.47}, "highest saddle over the guest's own element, eV": {"r²SCAN": 4.13, "PBEsol": 4.13, "RPBE": 4.15, "optB86b-vdW": 4.08}, "directions": "That barrier is for travel along [0 0 1] or any equivalent.", "migration barrier in all three dimensions, eV": {"r²SCAN": 0.7, "PBEsol": 0.56, "RPBE": 0.65, "optB86b-vdW": 0.64}, "agreement": "r²SCAN, PBEsol, RPBE and optB86b-vdW put the migration barrier from 0.56 to 0.67 eV, a spread of 16% of r²SCAN's value."}, "rates": {"about": "Each is log₁₀ of a rate in s⁻¹, as ν exp(−E/kT) with that functional's energy. ν is 3.6 THz, the frequency in a sine-shaped well of the limiting hop's r²SCAN height, length and mass. That leaves out the entropy and the number of equivalent hops, which can add two or more decades, and an error of 0.1 eV is 0.75 decades at 400 °C.", "one interstitial's passages over the highest saddle": {"100 °C": {"r²SCAN": 3.5, "PBEsol": 5.1, "RPBE": 4.4, "optB86b-vdW": 4.3}, "400 °C": {"r²SCAN": 7.5, "PBEsol": 8.4, "RPBE": 8.0, "optB86b-vdW": 8.0}, "800 °C": {"r²SCAN": 9.4, "PBEsol": 10.0, "RPBE": 9.7, "optB86b-vdW": 9.7}}}, "the lowest form, in r²SCAN": {"form": "The guest is on a site of Si, 0.5 Å from its centre. An atom of Si (2.3 Å from the guest) lies off the sites, 2.22 Å from an atom of Si.", "guest's nearest atoms' distances, Å": {"Si": [2.26, 2.49, 2.57, 2.82, 2.88], "Nb": [2.52, 2.57, 2.73, 2.83]}, "guest's moment, μB": 0.0, "relaxation volume, Å³": 20.1, "atoms around the guest (x y z from it, Å)": "Si 1.61 0.76 1.39; Si 0.44 1.41 -2.00; Nb 0.38 -1.44 -2.03; Nb -2.12 -1.43 0.25; Si -2.16 1.37 0.28; Nb -0.84 0.73 2.50; Si 0.30 -2.80 0.24; Nb 0.36 2.80 0.25; Si -2.11 0.03 -1.96; Nb 2.80 -1.38 0.24; Si -0.83 -2.13 2.44; Si 2.67 -0.02 -2.01; Si 1.84 -1.01 2.72; Si 3.22 1.29 -0.05"}, "the highest saddle, in r²SCAN": {"on a hop in which": "the guest moves 1.46 Å and an atom of Si moves 1.25 Å", "guest's nearest atoms' distances, Å": {"Si": [2.27, 2.27, 2.34, 2.51], "Nb": [2.53, 2.59, 2.73]}, "guest's moment, μB": 0.0, "relaxation volume, Å³": 19.4, "atoms around the guest (x y z from it, Å)": "Si 1.76 -0.28 -1.40; Si -0.72 1.19 1.80; Si -1.88 -1.18 -0.74; Si -0.44 -1.88 1.61; Nb -1.77 1.68 -0.66; Nb 2.00 -0.47 1.57; Nb 0.72 -2.55 -0.66; Si 0.78 3.02 -0.64; Si -1.62 0.24 -2.84; Nb -2.87 -0.43 1.57; Si 0.50 -1.22 -3.06; Nb 0.74 1.61 -2.85; Si 1.93 2.37 1.54"}, "path": {"about": "Energies here are r²SCAN's with the quicker settings, over form A, which is the lowest with the final ones. These hops can be repeated without end, and each round advances the guest by 2.19 Å along [0 0 1] on average.", "forms": {"A": {"energy, eV": 0.0, "form": "The guest is on a site of Si, 0.5 Å from its centre. An atom of Si (2.3 Å from the guest) lies off the sites, 2.22 Å from an atom of Si."}, "B": {"energy, eV": 0.46, "form": "The guest is on a site of Si, 0.1 Å from its centre. An atom of Si (3.8 Å from the guest) lies off the sites, 2.22 Å from an atom of Si."}, "C": {"energy, eV": 0.06, "form": "The guest is on a site of Si, 0.1 Å from its centre. An atom of Si (3.6 Å from the guest) lies off the sites, 2.23 Å from an atom of Si."}, "D": {"energy, eV": 0.44, "form": "The guest is on a site of Si, 0.45 Å from its centre. An atom of Si (2.2 Å from the guest) lies off the sites, 2.22 Å from an atom of Si."}, "E": {"energy, eV": 0.18, "form": "The guest lies off the sites, 1.71 Å from the nearest."}}, "hops": [{"from": "A", "to": "B", "in which": "an atom of Si moves 1.37 Å and an atom of Si moves 1.24 Å", "top, eV": 0.55}, {"from": "B", "to": "C", "in which": "an atom of Si moves 1.38 Å and an atom of Si moves 1.25 Å", "top, eV": 0.6}, {"from": "C", "to": "D", "in which": "an atom of Si moves 1.4 Å and an atom of Si moves 1.29 Å", "top, eV": 0.62}, {"from": "D", "to": "E", "in which": "the guest moves 1.46 Å and an atom of Si moves 1.25 Å", "top, eV": 0.69}, {"from": "E", "to": "D", "in which": "the guest moves 1.46 Å and an atom of Si moves 1.25 Å", "top, eV": 0.69}, {"from": "D", "to": "C", "in which": "an atom of Si moves 1.4 Å and an atom of Si moves 1.29 Å", "top, eV": 0.62}, {"from": "C", "to": "B", "in which": "an atom of Si moves 1.38 Å and an atom of Si moves 1.25 Å", "top, eV": 0.6}, {"from": "B", "to": "B", "in which": "an atom of Si moves 1.55 Å and an atom of Si moves 1.55 Å", "top, eV": 0.56}, {"from": "B", "to": "A", "in which": "an atom of Si moves 1.37 Å and an atom of Si moves 1.24 Å", "top, eV": 0.55}]}, "run_times": ["r²SCAN relaxation of the perfect supercell, in our DFT code (162 atoms): 75 s on 16 vCPUs (AMD EPYC).", "r²SCAN single points at the full cutoff, on the fine mesh with a search for lower electronic states, and on the coarse mesh, in our DFT code, 7 runs (162 to 163 atoms): 32 to 38 s each on one H100.", "single points in PBEsol, RPBE, optB86b-vdW, in our DFT code, 2 runs (162 to 163 atoms): 15 to 50 s each on one H100.", "relaxations of a reference crystal or molecule in each functional, in our DFT code, 8 runs (1 to 9 atoms): 5 to 217 s each on 8 vCPUs (AMD EPYC, Intel Xeon).", "a search for forms and paths with the learned potential PET-OMat-S 1.0, which only proposes structures (163 atoms): 1,745 s on 8 vCPUs (AMD EPYC).", "a stretch of the search for the lowest path, which is many r²SCAN relaxations and elastic bands, in our DFT code (163 atoms): 293 s on one H100."]}